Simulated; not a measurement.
{"title": "Ordered monolayers of R–SO₃H (R = octadecyl) on bare α-Al₂O₃(0001)", "method": "Plane-wave PAW DFT in VASP 6.6.1, at 0 K with no vibrations. rev-vdW-DF2 relaxed the structures, and r²SCAN+rVV10, optB88-vdW and BEEF-vdW are single points on those. The three vdW-DFs use VASP's recommended PAW datasets at 500 eV, and r²SCAN+rVV10 harder ones at 600 eV. The single points have real-space projectors, a dipole correction and on a metal a finer mesh of k-points than the relaxations. Smearing is Gaussian, of 0.15 eV on a metal and otherwise 0.03, and energies are extrapolated to none. At each density, rigid molecules with extended chains were packed from random starts, the learned potential PET-MAD-S with D3 relaxed and varied the best of those, and DFT relaxed the lowest few. The free molecule is the lowest of up to four conformers, with its chain extended. A second search on the potential began from the lowest arrangements of the heads and their protons that it had found with ethyl tails.", "known_errors": "This kind of calculation missed our marks against measured monolayers, each of which was compared at its measured density, or else at the one with the lowest energy per molecule. For 33 layers the change of work function was off by 0.5 to 0.6 eV (69 to 87%, by the functional), mostly too negative, which is about as poor as guessing one value. Only 8 of those were measured from a clean face, and there rev-vdW-DF2 was off by 0.4 eV (56%). The tilts of 22 were off by 23° (109%), mostly too large. The thicknesses of 13 were off by 18%, and the densities of 18 by 19%, both mostly too small. The energies are unchecked. A second, harder search of 55 random layers found a packing over 0.1 eV lower for 3 of them, by up to 0.3 eV (16%). It moved their changes of work function, which depend strongly on the packing, by about 0.14 eV (12%) on average, and by up to 1.6 eV. Finer k-points moved 16 layers' energies by at most 0.02 eV (0.3% on average). The layer is a perfect crystal with at most three molecules in its cell, on a flat face. So small a cell can space the heads unevenly, which overstates a layer's crowding. A real layer has disordered chains, domains and pinholes, and may rebuild the face, as thiolates do on Cu, Ag and Au by binding adatoms. The search started from the stated form of the head, with acidic protons free to move, so another form may be lower. No barrier to forming the layer, or to its falling apart, was calculated. The energies leave out the entropy that a gas loses on binding, and any solvent, so they don't by themselves say which density forms. ", "face": {"name": "bare α-Al₂O₃(0001)", "made": "The slab was cut from the bulk crystal, with 4 Al–O₃–Al layers, of which the lowest is held. Its back is bare and relaxed. It keeps the lattice constants of r²SCAN+rVV10, and was relaxed again in each layer's own cell."}, "molecule": {"formula": "C₁₈H₃₈O₃S", "smiles": "OS(=O)(=O)CCCCCCCCCCCCCCCCCC", "R": "octadecyl"}, "equation": "R–SO₃H → RSO₃* + H*", "notation": "* marks what is on the face, and a negative energy is downhill from the clean face and the gas. The H* is on one of the face's anions. A tilt is from the face's normal, and the thickness runs from the clean face's highest atom to each molecule's highest, both other than H, and is averaged over the cell's molecules. The change of work function is that of the vacuum level over the face, against that under the slab. It leaves out band bending.", "layers": [{"molecules_per_nm²": 5.11, "area_per_molecule_Å²": 19.6, "molecules_in_the_cell": 1, "k_points": "4×4", "energy_of_the_equation_per_molecule_eV": {"rev-vdW-DF2": -3.73, "r²SCAN+rVV10": -3.91, "optB88-vdW": -4.55, "BEEF-vdW": -2.99}, "energy_per_area_in_rev-vdW-DF2_eV_per_nm²": -19.1, "change_of_work_function_eV": {"rev-vdW-DF2": -2.03, "r²SCAN+rVV10": -1.98, "optB88-vdW": -2.04, "BEEF-vdW": -1.94}, "tilt_of_each_tail_degrees": [26], "thickness_Å": 23.5, "gauche_bonds_within_the_cell's_tails": 0, "each_molecule's_bonds_to_the_face_Å": ["O–Al 1.95, O–Al 2.04"], "packings_relaxed_with_the_potential": 232, "DFT's_other_packings_above_it_eV_per_molecule": [0.0, 0.02, 0.11]}, {"molecules_per_nm²": 3.41, "area_per_molecule_Å²": 29.3, "molecules_in_the_cell": 2, "k_points": "2×4", "energy_of_the_equation_per_molecule_eV": {"rev-vdW-DF2": -4.36, "r²SCAN+rVV10": -4.49, "optB88-vdW": -5.15, "BEEF-vdW": -4.01}, "energy_per_area_in_rev-vdW-DF2_eV_per_nm²": -14.8, "change_of_work_function_eV": {"rev-vdW-DF2": -0.13, "r²SCAN+rVV10": -0.05, "optB88-vdW": -0.12, "BEEF-vdW": -0.06}, "tilt_of_each_tail_degrees": [53, 52], "thickness_Å": 17.4, "gauche_bonds_within_the_cell's_tails": 0, "each_molecule's_bonds_to_the_face_Å": ["O–Al 1.85, O–Al 1.85", "O–Al 1.81"], "packings_relaxed_with_the_potential": 480, "DFT's_other_packings_above_it_eV_per_molecule": [0.11, 0.16, 0.17]}, {"molecules_per_nm²": 2.56, "area_per_molecule_Å²": 39.1, "molecules_in_the_cell": 1, "k_points": "2×4", "energy_of_the_equation_per_molecule_eV": {"rev-vdW-DF2": -4.24, "r²SCAN+rVV10": -4.33, "optB88-vdW": -5.02, "BEEF-vdW": -3.89}, "energy_per_area_in_rev-vdW-DF2_eV_per_nm²": -10.8, "change_of_work_function_eV": {"rev-vdW-DF2": -0.27, "r²SCAN+rVV10": -0.22, "optB88-vdW": -0.27, "BEEF-vdW": -0.23}, "tilt_of_each_tail_degrees": [63], "thickness_Å": 13.7, "gauche_bonds_within_the_cell's_tails": 0, "each_molecule's_bonds_to_the_face_Å": ["O–Al 1.87, O–Al 1.88"], "packings_relaxed_with_the_potential": 236, "DFT's_other_packings_above_it_eV_per_molecule": [0.06, 0.09, 0.19]}], "between_the_densities": {"molecules_per_nm²_with_the_lowest_energy_per_molecule": {"rev-vdW-DF2": 3.41, "r²SCAN+rVV10": 3.41, "optB88-vdW": 3.41, "BEEF-vdW": 3.41}, "one_density_is_within_0.05_eV_of_the_lowest_in_every_method": true, "energy_of_each_added_molecule_eV": {"from 2.56 to 3.41 per nm²": {"rev-vdW-DF2": -4.7, "r²SCAN+rVV10": -5.0, "optB88-vdW": -5.5, "BEEF-vdW": -4.4}, "from 3.41 to 5.11 per nm²": {"rev-vdW-DF2": -2.5, "r²SCAN+rVV10": -2.7, "optB88-vdW": -3.3, "BEEF-vdW": -1.0}}, "note": "An added molecule's energy is a small difference between two layers, which magnifies their errors several times."}, "structure_of_one_layer": {"molecules_per_nm²": 5.11, "cell_Å": [[4.491, -1.556, 0.0], [-0.898, 4.668, 0.0], [0.0, 0.0, 54.0]], "atoms_Å": ["Al 0.00 0.00 1.00 held", "O 2.92 -0.97 1.14 held", "O 3.87 1.45 1.14 held", "O 1.30 1.07 1.14 held", "Al 0.90 2.59 2.00 held", "Al 2.70 0.52 2.30", "O 0.62 4.05 3.30", "O -0.22 1.62 3.30", "O 2.30 2.12 3.29", "Al -0.00 -0.01 4.18", "Al 0.89 2.60 4.64", "O -0.64 3.24 5.50", "O 1.14 0.98 5.50", "O 2.23 3.58 5.51", "Al 2.71 0.48 6.42", "Al 0.05 0.09 6.79", "O 2.42 2.12 7.80", "O 1.56 -0.42 7.61", "O 4.10 0.09 7.65", "Al 0.77 2.69 8.47", "O 4.32 1.96 9.97", "S 4.05 3.32 10.53", "O 2.62 3.59 10.61", "O 4.82 4.40 9.88", "C 4.71 3.21 12.18", "C 4.64 4.52 12.96", "C 5.23 4.35 14.36", "C 5.28 5.64 15.18", "C 5.88 5.41 16.57", "C 5.96 6.67 17.43", "C 6.57 6.40 18.81", "C 6.65 7.63 19.71", "C 7.26 7.33 21.08", "C 7.34 8.54 22.00", "C 7.94 8.21 23.37", "C 8.02 9.41 24.31", "C 8.61 9.05 25.68", "C 8.69 10.23 26.65", "C 9.27 9.85 28.01", "C 9.33 11.00 29.01", "C 9.90 10.59 30.36", "C 9.91 11.73 31.39", "H 5.74 2.87 12.05", "H 4.12 2.41 12.67", "H 3.58 4.86 13.03", "H 5.18 5.30 12.39", "H 6.26 3.95 14.26", "H 4.66 3.58 14.91", "H 5.86 6.40 14.64", "H 4.25 6.05 15.28", "H 5.30 4.64 17.10", "H 6.90 4.99 16.45", "H 6.56 7.44 16.91", "H 4.95 7.10 17.55", "H 7.58 5.97 18.68", "H 5.97 5.62 19.32", "H 5.64 8.06 19.84", "H 7.25 8.42 19.20", "H 8.27 6.90 20.95", "H 6.66 6.54 21.57", "H 7.94 9.33 21.52", "H 6.33 8.97 22.13", "H 8.95 7.78 23.23", "H 7.34 7.41 23.85", "H 8.63 10.21 23.84", "H 7.01 9.84 24.45", "H 9.62 8.63 25.54", "H 8.01 8.25 26.14", "H 9.30 11.04 26.20", "H 7.68 10.66 26.78", "H 10.28 9.43 27.87", "H 8.66 9.03 28.44", "H 8.31 11.42 29.14", "H 9.94 11.83 28.59", "H 9.31 9.75 30.76", "H 10.92 10.20 30.22", "H 8.89 12.09 31.59", "H 10.50 12.59 31.02", "H 10.36 11.41 32.34", "H 2.81 1.59 8.53"]}, "run_times": ["rev-vdW-DF2 relaxation of a molecule in VASP, with the learned potential PET-MAD-S choosing the steps, 3 runs (60 atoms): 833 to 1,070 s each on 32 vCPUs (AMD EPYC).", "single points of a molecule in VASP, in rev-vdW-DF2, optB88-vdW, BEEF-vdW (60 atoms): 626 s on 32 vCPUs (AMD EPYC).", "single points of a molecule in VASP, in r²SCAN+rVV10 (60 atoms): 760 s on 32 vCPUs (AMD EPYC).", "search over packings with the learned potential PET-MAD-S and D3, 12 runs (32 to 100 atoms): 151 to 711 s each on 16 vCPUs (AMD EPYC, Intel Xeon).", "rev-vdW-DF2 relaxation in VASP, with the learned potential PET-MAD-S choosing the steps, 14 runs (60 to 180 atoms): 1,066 to 2,138 s each on 32 vCPUs (AMD EPYC, Intel Xeon).", "rev-vdW-DF2 relaxation in VASP, with the learned potential PET-MAD-S choosing the steps, 4 runs (20 to 40 atoms): 496 to 1,478 s each on 16 vCPUs (AMD EPYC, Intel Xeon).", "single points in VASP, in rev-vdW-DF2, optB88-vdW, BEEF-vdW, 4 runs (60 to 180 atoms): 794 to 2,153 s each on 32 vCPUs (AMD EPYC, Intel Xeon).", "single points in VASP, in r²SCAN+rVV10, 6 runs (20 to 180 atoms): 403 to 2,005 s each on 32 vCPUs (AMD EPYC, Intel Xeon).", "single points in VASP, in rev-vdW-DF2, with spin, 3 runs (80 to 180 atoms): 550 to 1,567 s each on 32 vCPUs (AMD EPYC, Intel Xeon).", "single points in VASP, in rev-vdW-DF2, optB88-vdW, BEEF-vdW, 2 runs (20 to 40 atoms): 456 to 851 s each on 16 vCPUs (AMD EPYC).", "search over packings with the learned potential PET-MAD-S and D3, 6 runs (84 to 180 atoms): 576 to 2,942 s each on 32 vCPUs (AMD EPYC, Intel Xeon)."]}